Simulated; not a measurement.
{"reaction": "Rh(MeCp) + GeH4 → RhH(GeH3)(MeCp)", "what": "Oxidative addition in the gas: the metal inserts into the Ge–H bond of GeH4.", "abbreviations": {"MeCp": "methylcyclopentadienyl, C6H7"}, "about": "One reaction of two uncharged molecules in the gas. The first is a precursor for atomic layer or chemical vapour deposition, a fragment of one or the product of its earlier exchanges, and the other a co-reactant, etchant, by-product or radical that it may meet. Such reactions run where doses overlap, and are only analogues of those on a surface. The reaction was listed by rule, so the same pair may react faster in another way, and its molecules may never have been made. Each is taken as a monomer, though some, such as BH3 and many of Al's, dimerise. Formulas show which atoms are joined, and no multiple bonds.", "method": {"program": "PySCF 2.15.1, in Gaussian basis sets with density fitting. Elements beyond Kr have scalar-relativistic core potentials, and lighter ones no relativity.", "search": "The learned potential OrbMol-v2 searched each molecule's shapes, conformers and spins. It sought the path from random guesses with the bonds half made, and by drawing the free molecules together, and followed each saddle down on both sides. Isomers of one complex are taken to interconvert freely.", "structures": "The lowest few forms of each molecule and the lowest path's saddles were relaxed in ωB97X-D3(BJ), in def2-TZVP with def2-SVP on C and H. So were that path's intermediates, and the reactants' complex and the deepest one where the potential binds them by over 34 kJ/mol, in one whole spin. That functional also gave the harmonic vibrations (by finite differences), the dipoles, the Mayer bond orders and the Hirshfeld charges, whose free atoms are spherical, spin-restricted Hartree–Fock ones.", "energies": "Single points on those structures in def2-TZVPD, with no counterpoise correction. ωB97M-V is the main method, and each molecule has the spin that is lowest in it. Open shells are unrestricted, and so is a singlet saddle, pair's complex or molecule with a partly filled d shell, where ωB97X-D3(BJ) finds that lower. Those states were tested for stability only in that functional, from which the others start. The d⁰ molecules of Cr, Ru and Os were tested too, unless a doubt says otherwise, but are taken as open shells only where all four functionals prefer that by 8 kJ/mol or more, since exact exchange favours it. Other singlet molecules are restricted and untested. r²SCAN has no exact exchange, and usually puts barriers too low. Spin–orbit coupling is left out, but for the levels of free O, OH and halogen atoms, which are from separate first-order PBE0 runs in our DFT code.", "CCSD(T)": "On restricted Hartree–Fock orbitals with a frozen core, in def2-TZVPP, plus MP2's change on going to def2-QZVPP. It isn't extrapolated to a complete basis. Transition metals' outer s and p shells, and the d shells of Ga to Br and In to I, are correlated in these valence bases with no counterpoise correction, which overbinds their saddles and complexes (by up to 26 kJ/mol, or 39%, in a few tests in MP2).", "thermal_terms": "Ideal gases at 1 bar, of rigid rotors with unscaled harmonic vibrations, each in one conformer. The entropy of modes under about 100 cm⁻¹ is damped by Grimme's formula. All the methods share these terms.", "rates": "Transition-state theory from the free reactants over each saddle, with Eckart's tunnelling. That is in series with their meeting, as hard spheres 5 Å across, and with the products' parting, by detailed balance with such a meeting (or for a single product, with its falling apart at kT/h). They're forward rates, in the limit of high pressure, with any complex in a steady state. An error of 10 kJ/mol changes one eightfold at 300 °C. The shared entropies' error can be tenfold too, and isn't in the spread."}, "known_errors": ["Against measurements on small molecules, ωB97M-V missed three of our five marks. Its reaction enthalpies are off by 7 kJ/mol on average (8%) in 27 cases with no transition metal, which passed, and by 20 (24%) in 14 with one, which missed. Its 16 rates of abstraction are off threefold on average, which passed. Its 12 other rates are off twentyfold, and their changes between like cases by 106%, which missed. The worst are its only two of transition metals: Ti(NMe2)4 with NH3 is ten million times too slow, for no known reason, and Fe(CO)4 with H2, which changes spin, 20,000 times too fast. Its 20 activation energies are off by 7 kJ/mol (42%), which missed. In that order CCSD(T), which lacks that Ti case, is off by 6%, 16%, elevenfold, eightfold and 21%. Four more cases have no calculated rate. Nearly all the rates are of silanes and germanes, and none is of Mo, W, Ru, Rh or Ir, nor of an exchange between centres, a silylation, an addition to an oxo or a transfer of O.", "In 47 random cases with a rate, most of them small, a separate search from other random starts gave one over ten times higher in 1 (2%), by 300,000 times, and over ten times lower in 2.", "DFT refines only the potential's lowest saddle for a stage, unless that fails. "], "molecules": {"Rh(MeCp)": {"spin": "triplet", "other_spins_over_it_kJ_mol": {"singlet, as one determinant that mixes spins (⟨S²⟩ is 1.00 in ωB97M-V), so the pure spin's gap can be twice this": {"ωB97M-V": 26.9, "PW6B95-D3(BJ)": 24.5, "PBE0-D3(BJ)": 25.5, "r²SCAN-D4": 23.5}}, "charges_e": ["Rh +0.23"], "dipole_D": 1.52, "symmetry_number": 1}, "GeH4": {"spin": "singlet", "reacting_bonds": ["Ge–H 1.53 Å, order 0.96"], "charges_e": ["Ge +0.24"], "dipole_D": 0.0, "symmetry_number": 12}, "RhH(GeH3)(MeCp)": {"spin": "singlet", "reacting_bonds": ["Rh–Ge 2.38 Å, order 0.91", "Rh–H 1.57 Å, order 0.83"], "charges_e": ["Rh +0.24"], "dipole_D": 3.64, "symmetry_number": 1}}, "the_parted_bond_in_the_product": "Ge–H 2.39 Å, order 0.10", "reaction_enthalpy_at_298_K_kJ_mol": {"ωB97M-V": -161.9, "PW6B95-D3(BJ)": -164.4, "PBE0-D3(BJ)": -175.6, "r²SCAN-D4": -205.7, "CCSD(T)": -197.3, "range": "43.8 kJ/mol, 24% of their mean size", "signs": "agree"}, "of_which_zero_point_kJ_mol": 7.8, "reaction_entropy_at_298_K_J_mol_K": -154.9, "ωB97M-V_reaction_free_energy_at_1_bar_kJ_mol": {"100 °C": -103.6, "200 °C": -87.5, "300 °C": -71.5, "400 °C": -55.6}, "paths": [{"whole_spin": "singlet", "tries": 72, "path": "The lowest found. A lower one may exist."}, {"whole_spin": "triplet", "tries": 264, "path": "The lowest found. A lower one may exist.", "stages": [{"no_barrier": "On the potential the free reactants can fall together into an intermediate with both the old and the new bonds with no barrier. ωB97X-D3(BJ) single points at 20 places on that approach, from +2 to -104 kJ/mol over those molecules in their lowest spins, show none over 4 kJ/mol, though one between two of them wouldn't show, and that functional and basis tend to bind more than ωB97M-V does."}, {"no_saddle_in_DFT": "The potential has one between an intermediate with both the old and the new bonds and the product. DFT converged no saddle from it.", "electronic_energy_of_the_potentials_saddle_over_the_free_reactants_kJ_mol": {"ωB97M-V": -95.8, "PW6B95-D3(BJ)": -102.8, "PBE0-D3(BJ)": -114.3, "r²SCAN-D4": -141.0, "range": "45.2 kJ/mol, 40% of their mean size", "signs": "agree"}}], "lowest_complexes_found": [{"what": "an intermediate with both the old and the new bonds", "enthalpy_over_the_free_reactants_at_298_K_kJ_mol": {"ωB97M-V": -104.6, "PW6B95-D3(BJ)": -109.8, "PBE0-D3(BJ)": -123.8, "r²SCAN-D4": -150.3, "range": "45.7 kJ/mol, 37% of their mean size", "signs": "agree"}, "entropy_at_298_K_J_mol_K": -133.8, "parting": ["Ge–H 1.85 Å, order 0.38"], "forming": ["Rh–Ge 2.44 Å, order 0.72", "Rh–H 1.63 Å, order 0.61"], "charge_on_the_first_reactants_atoms_e": 0.11, "spin_on_them": 1.86}]}], "rates": {"whole_spin": "singlet", "no_saddle": "The methods enter only by the reaction's free energy, so their agreement says nothing of the rate's error.", "°C": [100, 200, 300, 400], "log10_rate_constant_cm3_per_molecule_and_s": {"hard spheres": [-9.5, -9.5, -9.4, -9.4]}, "ωB97M-V_log10_chance_per_collision": [0.0, 0.0, 0.0, 0.0], "ωB97M-V_limited_at_300_°C_by": "the reactants' meeting, so this is only a ceiling, and the need to line up can make the real rate far lower"}, "doubts": ["A single product has to lose its energy in collisions, so at a reactor's low pressure the rate can be far lower, or the product may fall apart in another way.", "Some of these results are doubtful; see the notes after them."], "notes_on_the_results": {"doubts": ["In ωB97X-D3(BJ) RhH(GeH3)(MeCp) has a singlet form at least 35 kJ/mol lower, in which one Ge–H bond has parted, so it may not last.", "A stage of the singlet path has no saddle in DFT, and its rate takes that stage to be no bottleneck.", "A stage of the triplet path has no saddle in DFT, and its rate takes that stage to be no bottleneck.", "The rate is the singlet path's, which the reactants in their lowest spins can reach only by a change of spin. That crossing wasn't calculated, and can make it far slower."]}, "run_times": ["search over shapes, conformers and spins, with the learned potential OrbMol-v2, 3 runs (5 to 19 atoms): 10 to 108 s each on 4 vCPUs (AMD EPYC, Intel Xeon).", "ωB97X-D3(BJ) relaxations and vibrations, and single points in four functionals, in PySCF (14 atoms): 1,414 s on 8 vCPUs (AMD EPYC).", "ωB97X-D3(BJ) relaxations and vibrations, and single points in four functionals, in PySCF (5 atoms): 24 s on 4 vCPUs (AMD EPYC).", "ωB97X-D3(BJ) relaxations and vibrations, and single points in four functionals, in PySCF, 2 runs (19 atoms): 2,366 to 4,043 s each on 16 vCPUs (AMD EPYC, Intel Xeon).", "search for a reaction's path, with the learned potential OrbMol-v2, 3 runs (19 atoms): 400 to 886 s each on 16 vCPUs (AMD EPYC).", "ωB97X-D3(BJ) single points along a path, and a saddle search from its top, in PySCF (19 atoms): 9,977 s on 8 vCPUs (AMD EPYC).", "ωB97X-D3(BJ) single points along a path, in PySCF (19 atoms): 806 s on 8 vCPUs (AMD EPYC).", "ωB97X-D3(BJ) saddle search and vibrations, and single points in four functionals, in PySCF (19 atoms): 5,212 s on 8 vCPUs (AMD EPYC).", "ωB97X-D3(BJ) relaxation of a complex, its vibrations, and single points in four functionals, in PySCF (19 atoms): 7,662 s on 8 vCPUs (AMD EPYC).", "CCSD(T) in a triple-zeta basis, and MP2 in that and a quadruple-zeta one, in PySCF, 2 runs (14 to 19 atoms): 9,643 to 10,142 s each on 32 vCPUs (AMD EPYC).", "CCSD(T) in a triple-zeta basis, and MP2 in that and a quadruple-zeta one, in PySCF (5 atoms): 44 s on 4 vCPUs (AMD EPYC)."]}